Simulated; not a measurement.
{"material": "Pm-3n Mo₃Ge(110) on F-43m TiPtGe(110)", "family": "metals on semiconductors and insulators", "design": {"substrate": "TiPtGe", "film": "Mo3Ge", "fit": 1}, "method": "One abrupt interface between two stoichiometric slabs in vacuum, at 0 K, with the film strained to the substrate. Indices are on the axes of each space group's standard setting. Each crystal was relaxed beforehand in r²SCAN+rVV10 in VASP. The learned potential PET-MAD ranked its faces and endings, and with D3 chose the arrangement, and but for magnetic metals and some other magnets set the film's thinning and inner displacements and each slab's far face, which DFT holds as they are. r²SCAN+rVV10 in our DFT code (PAW, 480 eV, dipole correction) relaxed up to 6 Å on each side of the interface, and the same atoms of each slab alone, for up to three pairs of endings. The values are those of the pair with the highest work of separation less the cost of its two cuts, which is the potential's less what the bare slabs gain in DFT. Band edges are those of the unstrained bulk crystals in HSE06, plus any spin–orbit shift from r²SCAN in VASP, lined up by the atoms' potentials in each slab's middle, and followed to the interface along any field there.", "check_against_measurements": {"summary": "The barriers were compared with published measurements on 249 pairs, whatever face was measured and with a pair's two barriers related by its measured gap, and were 0.45 eV off for electrons and 0.53 for holes (root mean square), with the largest misses on wide gaps. Their differences between two substrates under one metal beat predicting none, though for electrons only narrowly without the gaps of over 5 eV, but those between two metals on one substrate didn't: they were 0.44 eV off against 0.38, though 70% of those measured at 0.2 eV or more had the right sign. The works were compared with those of 62 pairs, mostly from liquid drops on ceramics or glass and then raised by 28% (the median by which the solid metals' calculated surface energies exceed their liquids' measured surface tensions), and were 0.76 J/m² too high on average, most of all on nitrides, SiC and diamond, and their differences were worse than predicting none (1.04 against 0.54 J/m²). The dipole is unchecked. Where two metals' barriers were calculated to differ by 0.65 eV or more, the measured difference was typically a third of that, so a ranking of metals is the calculation's, and may not hold in real contacts. The 25 electron barriers that were calculated at 0.6 eV or less, with 1.5 eV or more for holes, were 0.5 eV too low on average. About a fifth of the library was added after this comparison: most of its magnets, ordered alloys and semimetals, every crystal of over 24 atoms, and those with Pr, Nd or a noble gas. Eleven electron barriers with those metals, seven of them Cr's, were then 0.77 eV off, or 0.43 without Cr on BN, which was 2.2 eV too low. Three more were stopped unfinished.", "properties": {"electron barrier": {"bar": "missed, with an error in a change of substrate of 0.63 eV, against a bar of 0.40 and 1.31 for predicting no change", "least_change_taken_as_resolved": "0.65 eV"}, "hole barrier": {"bar": "missed, with an error in a change of substrate of 0.80 eV, against a bar of 0.40 and 1.71 for predicting no change", "least_change_taken_as_resolved": "0.8 eV"}}, "failed": {"a barrier's change between two metals on one substrate": "an error of 0.44 eV, against a bar of 0.40 and 0.38 for predicting no change", "work of separation": "an error in a change of 1.04 J/m², against a bar of 0.45 and 0.54 for predicting no change"}}, "known_limit": "Against measurements of liquid metals on crystals with a gap, this method's works of separation did worse than predicting no change. They are those of ideal, clean faces, and can be many times the measured ones, above all on diamond, SiC and nitrides. Our DFT code often warns that a k-mesh, which is shifted off Γ, lacks the crystal's symmetry. For 107 bulk crystals with that warning, the HSE06 gaps were within 0.1 eV of VASP's. Its effect on the slabs is untested.", "warnings": ["Nothing tests how far the two crystals would react in time, or whether this interface could be grown. Other faces, endings or oxygen contents can give very different values."], "caution": "Some of these results are doubtful; see the notes after them.", "substrate": {"formula": "TiPtGe", "space_group": "F-43m", "lattice_lengths_A": [5.937, 5.937, 5.937], "face": "(110)", "cells_in_the_ending": 1, "outer_planes_before_relaxing": "TiPtGe, TiPtGe at 2.1 Å", "on_the_relaxed_bare_face": "each element's outermost atom lies at a depth of 0.0 Å for Ge, 0.1 Å for Ti and 0.2 Å for Pt", "hse06_gap_eV": 1.5, "r2scan_rvv10_gap_without_spin_orbit_coupling_eV": 1.1, "spin_orbit_coupling_included": true, "bare_ionisation_energy_eV": 4.76, "bare_electron_affinity_eV": 3.25}, "film": {"formula": "Mo3Ge", "space_group": "Pm-3n", "lattice_lengths_A": [4.932, 4.932, 4.932], "face": "(110)", "cells_in_the_ending": 1, "outer_planes_before_relaxing": "Mo₂, Mo₂ at 0.9 Å, Mo₂ at 1.7 Å, Ge₂ at 2.6 Å", "on_the_relaxed_bare_face": "each element's outermost atom lies at a depth of 0.0 Å for Mo and 2.5 Å for Ge", "note": "The lattice lengths are the unstrained crystal's, and the bare levels the strained film's.", "bare_work_function_eV": 3.99}, "fit": "2 cells of Mo₃Ge(110) on 3 of TiPtGe(110), with [1-10] along [1-1-2], in 74.8 Å² and 163 atoms; the film is strained by +4.2% and +4.2% in the plane and −2.7% along its normal", "values": {"electron_barrier_eV": 1.04, "hole_barrier_eV": 0.46, "work_of_separation_J_per_m2": 4.35, "shortest_distance_across_A": 2.55, "interface_dipole_eV": -0.3}, "standard_errors": {}, "definitions": {"electron_barrier_eV": "The substrate's conduction edge less the Fermi level.", "hole_barrier_eV": "The Fermi level less the substrate's valence edge.", "work_of_separation_J_per_m2": "The energy to part the interface into two relaxed slabs, with the film still strained.", "shortest_distance_across_A": "The shortest distance between an atom of the substrate and one of the film.", "interface_dipole_eV": "How far joining raises the film's levels against the substrate's, from where a common vacuum level puts them."}, "search": ["the learned potential PET-MAD, with D3's dispersion, relaxed 32 placings of 3 pairs of endings, and has a work of separation of 4.50 J/m² for this one", "TiPtGe ends, before relaxing and in one cell of its face, in TiPtGe, TiPtGe at 2.1 Å", "Mo₃Ge ends, before relaxing and in one cell of its face, in Mo₂, Mo₂ at 0.9 Å, Mo₂ at 1.7 Å, Ge₂ at 2.6 Å"], "other_endings": ["in the same DFT with Mo₃Ge ending in Ge, Mo₂ at 0.9 Å, Mo₂ at 1.7 Å, Mo₂ at 2.6 Å (the cut goes through a plane of Ge₂, and leaves it partly filled, with Ge), which ranks 1.02 J/m² behind: electron barrier 1.01 eV, hole barrier 0.49 eV, dipole +0.33 eV and work of separation 3.34 J/m², with a bare work function of 4.59 eV for Mo₃Ge and Ge–Ge nearest across (its joined cell's furthest atom, of Ti, moved 2.03 Å; less sure, for states deep in a bare slab's gap and a rearranged joined cell)", "in the same DFT with Mo₃Ge ending in Ge₂, Mo₂ at 0.9 Å, Mo₂ at 1.7 Å, Mo₂ at 2.6 Å, which ranks 1.45 J/m² behind: electron barrier 1.01 eV, hole barrier 0.50 eV, dipole +0.48 eV and work of separation 2.92 J/m², with a bare work function of 4.73 eV for Mo₃Ge and Ge–Pt nearest across (its joined cell's furthest atom, of Ge, moved 0.53 Å; less sure, for states deep in a bare slab's gap)"], "bonding": "shortest distance across 2.55 Å (Mo–Ge, the film's atom first); contacts within 1.17 times their covalent radii and 0.7 Å of both atoms' shortest: Mo–Ge 14.7 per nm² at 2.55–3.03 Å, Mo–Pt 10.7 per nm² at 2.61–3.03 Å, Mo–Ti 14.7 per nm² at 2.65–3.22 Å", "structure": {"cell_A": [[4.198, 5.937, 0.0], [-8.396, 5.937, 0.0], [0.0, 0.0, 48.0]], "symbols": "Ti Pt Ge Ti Pt Ge Ti Pt Ge Ti Pt Ge Ti Pt Ge Ti Pt Ge Ti Pt Ge Ti Pt Ge Ti Pt Ge Ti Pt Ge Ti Pt Ge Ti Pt Ge Ti Pt Ge Ti Pt Ge Ti Pt Ge Ti Pt Ge Ti Pt Ge Ti Pt Ge Ti Pt Ge Ti Pt Ge Ti Pt Ge Ti Pt Ge Ti Pt Ge Ti Pt Ge Ti Pt Ge Ti Pt Ge Ti Pt Ge Ti Pt Ge Ti Pt Ge Ti Pt Ge Ti Pt Ge Ti Pt Ge Ti Pt Ge Ge Ge Mo Mo Mo Mo Mo Mo Ge Ge Mo Mo Mo Mo Mo Mo Ge Ge Mo Mo Mo Mo Mo Mo Ge Ge Mo Mo Mo Mo Mo Mo Ge Ge Mo Mo Mo Mo Mo Mo Ge Ge Mo Mo Mo Mo Mo Mo Ge Ge Mo Mo Mo Mo Mo Mo Ge Ge Mo Mo Mo Mo Mo Mo", "substrate_atoms": 99, "positions_from_the_learned_potential_A": [[-4.2, 5.91, 6.59], [-2.1, 10.37, 6.67], [-4.2, 8.92, 6.5], [-2.1, 8.89, 8.62], [-4.2, 7.41, 8.66], [-2.1, 5.96, 8.66], [-4.2, 5.94, 10.74], [-6.3, 4.46, 10.73], [-4.2, 8.91, 10.74], [-2.1, 8.91, 12.83], [-4.2, 7.42, 12.83], [-2.1, 5.94, 12.83], [-4.2, 5.94, 14.92], [-2.1, 10.39, 14.92], [-4.2, 8.91, 14.92], [-2.1, 8.91, 17.02], [-4.2, 7.42, 17.02], [-2.1, 5.94, 17.02], [-4.2, 5.94, 19.12], [-2.1, 10.39, 19.12], [-4.2, 8.91, 19.12], [-2.1, 8.91, 21.22], [-4.2, 7.42, 21.22], [-2.1, 5.94, 21.22], [-4.19, 5.93, 23.28], [-6.29, 4.47, 23.31], [-4.2, 8.97, 23.25], [-2.0, 8.94, 25.39], [-4.18, 7.49, 25.27], [-2.24, 5.89, 25.4], [-4.22, 6.42, 27.74], [-5.99, 4.62, 27.41], [-4.11, 9.11, 27.15], [-4.2, 11.85, 6.59], [2.1, 4.44, 6.67], [0.0, 2.99, 6.5], [-6.3, 8.89, 8.62], [-0.0, 1.47, 8.66], [-6.3, 5.96, 8.66], [0.0, 0.0, 10.74], [2.1, 4.46, 10.73], [0.0, 2.97, 10.74], [2.1, 2.97, 12.83], [0.0, 1.48, 12.83], [-6.3, 5.94, 12.83], [0.0, 0.0, 14.92], [2.1, 4.45, 14.92], [-0.0, 2.97, 14.92], [-6.3, 8.91, 17.02], [-0.0, 1.48, 17.02], [-6.3, 5.94, 17.02], [0.0, 0.0, 19.12], [2.1, 4.45, 19.12], [-0.0, 2.97, 19.12], [2.1, 2.97, 21.22], [-0.0, 1.48, 21.22], [-6.3, 5.94, 21.22], [0.0, 0.03, 23.35], [2.09, 4.47, 23.34], [0.0, 2.95, 23.33], [2.07, 2.99, 25.42], [0.01, 1.49, 25.48], [-6.24, 6.0, 25.36], [-8.22, 5.95, 27.71], [2.18, 4.46, 27.54], [-0.06, 2.81, 27.74], [0.0, 5.91, 6.59], [-2.1, 4.44, 6.67], [-4.2, 2.99, 6.5], [-2.1, 2.96, 8.62], [-0.0, 7.41, 8.66], [2.1, 5.96, 8.66], [0.0, 5.94, 10.74], [-2.1, 4.46, 10.73], [-4.2, 2.97, 10.74], [-2.1, 2.97, 12.83], [0.0, 7.42, 12.83], [2.1, 5.94, 12.83], [-0.0, 5.94, 14.92], [-2.1, 4.45, 14.92], [0.0, 8.91, 14.92], [-2.1, 2.97, 17.02], [0.0, 7.42, 17.02], [2.1, 5.94, 17.02], [-0.0, 5.94, 19.12], [-2.1, 4.45, 19.12], [0.0, 8.91, 19.12], [-2.1, 2.97, 21.22], [0.0, 7.42, 21.22], [2.1, 5.94, 21.22], [-0.01, 5.91, 23.31], [-2.1, 4.42, 23.32], [-0.0, 8.9, 23.31], [-2.15, 2.92, 25.41], [-0.03, 7.34, 25.37], [2.15, 5.95, 25.45], [-0.14, 5.47, 27.14], [-2.56, 4.29, 27.45], [-0.14, 8.27, 27.86], [-4.21, 6.63, 41.5], [-4.17, 11.14, 41.5], [-6.73, 7.52, 40.79], [-5.85, 4.32, 40.79], [-4.19, 8.89, 39.93], [2.11, 4.44, 39.93], [-7.8, 6.01, 39.11], [-4.79, 5.83, 39.1], [-2.1, 9.62, 38.26], [-6.28, 8.16, 38.27], [-4.73, 10.36, 37.44], [-3.66, 7.42, 37.44], [-6.29, 5.92, 36.59], [0.0, 1.47, 36.59], [-5.77, 8.89, 35.73], [-2.62, 8.88, 35.73], [-4.2, 6.66, 34.89], [-4.19, 11.12, 34.89], [-6.85, 7.35, 34.06], [-5.76, 4.43, 34.07], [-4.21, 8.87, 33.21], [2.1, 4.44, 33.18], [-7.9, 5.84, 32.34], [-4.73, 5.87, 32.37], [-2.15, 9.62, 31.55], [-6.31, 8.17, 31.62], [-4.85, 10.32, 30.5], [-3.71, 7.37, 30.67], [-6.31, 5.9, 29.98], [0.01, 1.47, 29.97], [-5.76, 8.34, 29.09], [-2.55, 8.78, 29.12], [-0.02, 3.66, 41.5], [0.03, 8.17, 41.5], [-2.53, 4.56, 40.79], [-1.65, 1.35, 40.79], [0.01, 5.92, 39.93], [-2.09, 7.4, 39.93], [-3.6, 3.05, 39.11], [-0.59, 2.86, 39.1], [2.1, 6.65, 38.26], [-2.08, 5.19, 38.27], [-0.53, 7.39, 37.44], [0.54, 4.45, 37.44], [-2.09, 2.95, 36.59], [-4.19, 4.44, 36.59], [-1.57, 5.93, 35.73], [1.57, 5.91, 35.73], [0.0, 3.7, 34.89], [0.0, 8.15, 34.89], [-2.62, 4.44, 34.06], [-1.55, 1.52, 34.05], [0.0, 5.93, 33.18], [-2.1, 7.4, 33.22], [-3.65, 3.0, 32.36], [-0.5, 3.01, 32.3], [2.14, 6.66, 31.61], [-2.07, 5.16, 31.52], [-0.47, 7.44, 30.7], [0.62, 4.54, 30.49], [-2.1, 2.98, 29.85], [-4.23, 4.44, 29.86], [-1.71, 6.16, 29.12], [1.5, 6.48, 29.12]], "relaxed_positions_A": [[-4.2, 5.91, 6.59], [-2.1, 10.37, 6.67], [-4.2, 8.92, 6.5], [-2.1, 8.89, 8.62], [-4.2, 7.41, 8.66], [-2.1, 5.96, 8.66], [-4.2, 5.94, 10.74], [-6.3, 4.46, 10.73], [-4.2, 8.91, 10.74], [-2.1, 8.91, 12.83], [-4.2, 7.42, 12.83], [-2.1, 5.94, 12.83], [-4.2, 5.94, 14.92], [-2.1, 10.39, 14.92], [-4.2, 8.91, 14.92], [-2.1, 8.91, 17.02], [-4.2, 7.42, 17.02], [-2.1, 5.94, 17.02], [-4.2, 5.94, 19.12], [-2.1, 10.39, 19.12], [-4.2, 8.91, 19.12], [-2.1, 8.91, 21.22], [-4.2, 7.42, 21.22], [-2.1, 5.94, 21.22], [-4.19, 5.94, 23.3], [-6.29, 4.47, 23.32], [-4.18, 8.95, 23.27], [-2.01, 8.95, 25.44], [-4.17, 7.48, 25.3], [-2.22, 5.89, 25.42], [-4.23, 6.39, 27.75], [-6.07, 4.65, 27.49], [-4.1, 9.08, 27.21], [-4.2, 11.85, 6.59], [2.1, 4.44, 6.67], [0.0, 2.99, 6.5], [-6.3, 8.89, 8.62], [-0.0, 1.47, 8.66], [-6.3, 5.96, 8.66], [0.0, 0.0, 10.74], [2.1, 4.46, 10.73], [0.0, 2.97, 10.74], [2.1, 2.97, 12.83], [0.0, 1.48, 12.83], [-6.3, 5.94, 12.83], [0.0, 0.0, 14.92], [2.1, 4.45, 14.92], [0.0, 2.97, 14.92], [-6.3, 8.91, 17.02], [0.0, 1.48, 17.02], [-6.3, 5.94, 17.02], [0.0, 0.0, 19.12], [2.1, 4.45, 19.12], [0.0, 2.97, 19.12], [2.1, 2.97, 21.22], [0.0, 1.48, 21.22], [-6.3, 5.94, 21.22], [0.01, 0.02, 23.35], [2.1, 4.46, 23.32], [0.0, 2.96, 23.33], [2.09, 2.97, 25.41], [0.01, 1.5, 25.46], [-6.24, 5.99, 25.4], [-8.28, 6.0, 27.68], [2.17, 4.45, 27.52], [-0.05, 2.85, 27.74], [0.0, 5.91, 6.59], [-2.1, 4.44, 6.67], [-4.2, 2.99, 6.5], [-2.1, 2.96, 8.62], [-0.0, 7.41, 8.66], [2.1, 5.96, 8.66], [0.0, 5.94, 10.74], [-2.1, 4.46, 10.73], [-4.2, 2.97, 10.74], [-2.1, 2.97, 12.83], [0.0, 7.42, 12.83], [2.1, 5.94, 12.83], [0.0, 5.94, 14.92], [-2.1, 4.45, 14.92], [0.0, 8.91, 14.92], [-2.1, 2.97, 17.02], [0.0, 7.42, 17.02], [2.1, 5.94, 17.02], [0.0, 5.94, 19.12], [-2.1, 4.45, 19.12], [0.0, 8.91, 19.12], [-2.1, 2.97, 21.22], [0.0, 7.42, 21.22], [2.1, 5.94, 21.22], [-0.01, 5.92, 23.31], [-2.1, 4.43, 23.32], [-0.0, 8.9, 23.31], [-2.14, 2.94, 25.43], [-0.02, 7.37, 25.37], [2.15, 5.94, 25.43], [-0.11, 5.57, 27.19], [-2.45, 4.32, 27.51], [-0.13, 8.26, 27.93], [-4.23, 6.63, 41.55], [-4.18, 11.13, 41.55], [-6.74, 7.52, 40.84], [-5.86, 4.31, 40.84], [-4.2, 8.88, 39.98], [2.09, 4.43, 39.98], [-7.81, 6.01, 39.16], [-4.8, 5.82, 39.16], [-2.11, 9.61, 38.31], [-6.3, 8.15, 38.32], [-4.74, 10.35, 37.49], [-3.67, 7.41, 37.49], [-6.3, 5.92, 36.64], [-0.01, 1.46, 36.64], [-5.78, 8.89, 35.78], [-2.64, 8.88, 35.78], [-4.21, 6.66, 34.94], [-4.21, 11.11, 34.94], [-6.86, 7.36, 34.11], [-5.76, 4.42, 34.13], [-4.22, 8.86, 33.26], [2.08, 4.43, 33.24], [-7.95, 5.85, 32.38], [-4.76, 5.87, 32.41], [-2.2, 9.64, 31.6], [-6.35, 8.17, 31.65], [-4.83, 10.28, 30.56], [-3.73, 7.35, 30.75], [-6.3, 5.92, 29.99], [-0.01, 1.46, 29.97], [-5.8, 8.37, 29.14], [-2.54, 8.73, 29.19], [-0.03, 3.66, 41.55], [0.01, 8.16, 41.55], [-2.55, 4.55, 40.84], [-1.66, 1.34, 40.84], [-0.01, 5.91, 39.98], [-2.1, 7.4, 39.98], [-3.62, 3.04, 39.16], [-0.6, 2.85, 39.16], [2.08, 6.64, 38.31], [-2.1, 5.19, 38.32], [-0.54, 7.39, 37.49], [0.53, 4.44, 37.49], [-2.11, 2.95, 36.64], [-4.21, 4.43, 36.64], [-1.58, 5.92, 35.78], [1.56, 5.91, 35.78], [-0.01, 3.69, 34.94], [-0.01, 8.14, 34.94], [-2.63, 4.44, 34.12], [-1.56, 1.5, 34.1], [-0.01, 5.93, 33.25], [-2.11, 7.41, 33.27], [-3.66, 3.0, 32.43], [-0.5, 3.02, 32.35], [2.12, 6.64, 31.64], [-2.09, 5.15, 31.59], [-0.5, 7.48, 30.8], [0.56, 4.55, 30.55], [-2.11, 2.96, 29.9], [-4.24, 4.41, 29.89], [-1.7, 6.15, 29.22], [1.49, 6.44, 29.17]], "largest_force_eV_per_A": 0.051}, "notes_on_the_results": {"warnings": ["Alone, the slab of TiPtGe has states deep in its gap, as a face that isn't fully reconstructed does. Its bare levels, the dipole and the work may therefore be far from a real surface's, and so may the line-up where the crystals hardly bond."]}, "run_times": ["structure search with the learned potential PET-MAD and D3 (163 atoms): 374 s on 16 vCPUs (AMD EPYC).", "r²SCAN+rVV10 potentials and edges of a bulk crystal in our DFT code (3 atoms): 5 s on 16 vCPUs (AMD EPYC).", "HSE06 band edges of a bulk crystal in our DFT code (3 atoms): 8 s on 16 vCPUs (AMD EPYC).", "r²SCAN+rVV10 relaxation of a slab in our DFT code, 7 runs (64 to 163 atoms): 60 to 753 s each on 16 vCPUs (AMD EPYC).", "r²SCAN+rVV10 single point of a slab in our DFT code, 3 runs (163 atoms): 387 to 671 s each on 60 vCPUs (AMD EPYC, Intel Xeon).", "r²SCAN+rVV10 single point of a slab in our DFT code, 4 runs (64 to 99 atoms): 62 to 271 s each on 16 vCPUs (AMD EPYC, Intel Xeon)."]}